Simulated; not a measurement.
{"property": "how strain changes a point defect's energies", "host": "polar orthorhombic HfO2", "formula": "HfO2", "defect": "a vacancy of O paired with a vacancy of O", "symbol": "v_O–v_O", "method": "Plane-wave PAW DFT, in a supercell of 144 sites with one k-point away from Γ, Gaussian smearing of 0.01 eV and no symmetry, at 0 K and without vibrations, dispersion or spin–orbit coupling. Each charge starts from its own lowest site, structure and spin, which a search of many sites, rebonded shapes and random moves had found in r²SCAN and HSE06, without strain and with an older build. HSE06 relaxed the atoms to 0.005 eV/Å without strain, and to 0.01 at each strain of the series. DD-r²SCAN and r²SCAN each moved the atoms again, without strain. Each method has its own lattice and elastic constants, and its cutoff's middle is 510 eV in HSE06, 570 eV in DD-r²SCAN and 570 eV in r²SCAN. DD-r²SCAN is a dielectric-dependent global hybrid on r²SCAN, whose 21.2% of exact exchange is the inverse of r²SCAN's optical permittivity. Each relaxed cell was searched for lower electronic states, with an open shell's net spin held. A strained one starts from the unstrained structure and magnetic order, so another form may come lower under strain. Dipoles come from the stress less the perfect supercell's, averaged over the defect's own symmetry. Charged formation energies have Kumagai and Oba's correction, with r²SCAN's static permittivity and its slope in the strain. Their dipoles take the band edge's own slope, in place of the program's estimated offset.", "known_error": "Against measurements, and as a share of their mean size, HSE06 missed the volumes of 12 dopants in Si, Ge, GaAs and diamond by 20% on average, the pressure shifts of 16 levels in Si, Ge, GaAs and InP by 19%, and the traceless dipoles of 6 defects in Si and diamond by 26%, with every clear sign right. Most of those levels' shifts are largely the band's own. No other host was checked, and so no oxide or nitride.", "definitions": "Strain and stress are positive in tension. The conventional cell's a lies along x and its b in the plane of x and y, and tensors are listed as xx, yy, zz, yz, xz and xy. The elastic dipole is minus the formation energy's slope in the strain, with the atoms' chemical potentials fixed. The relaxation volume is that energy's slope in the pressure, where 1 Å³ is 6.24 meV/GPa. It's the crystal's change of volume at a fixed number of sites. An atom's listed neighbours are only its nearest, and may leave out bonds that are over about a tenth longer. So these volumes and the series leave out the new site that a vacancy's atom may take elsewhere, which its formation volume and enthalpy would include. A charged defect's values depend on where its electrons go, and have the Fermi level tied to the valence band's top unless they name the conduction band. Where a strain splits either edge, dipoles and slopes take its mean, while the series takes the highest valence state and the lowest conduction one. Under biaxial strain the crystal is a film on the named plane with a free face, and under uniaxial stress a bar along the named direction with free sides, both by linear elasticity. The values hold only for the printed form and its copies under the host's symmetry. Any form on an unlike site or along an unlike bond wasn't strained, though it can lie close in energy and have slopes of the other sign.", "notes": ["At the charge +4: In the search this pair lay above its separated parts at every Fermi level, so it isn't bound, and would last only while they can't move.", "At the charge +2: In the search this pair lay above its separated parts at every Fermi level, so it isn't bound, and would last only while they can't move.", "All the methods share a supercell and k-point that needn't have the host's symmetry. Where an unpaired electron has nearly equal orbitals to choose from, that can pick one or turn the dipole.", "In HSE06 the correction for the charge's images gives +3 Å³ of the relaxation volume of the charge +4, which is less sure for that.", "In DD-r²SCAN the program doubted the state or energy of the charge +2 (replaced_spins).", "In r²SCAN the program doubted the state or energy of the charge +2 (replaced_spins).", "At some strains the program doubted the state or energy of the charge +2 (replaced_spins).", "In HSE06 the correction for the charge's images gives +3 Å³ of the relaxation volume of the charge -4, which is less sure for that."], "host_crystal": {"space_group": "Pca2_1", "a_b_c_Å": {"HSE06": [5.245, 5.034, 5.061], "DD-r²SCAN": [5.226, 5.017, 5.043], "r²SCAN": [5.246, 5.03, 5.059]}, "volume_per_atom_Å3": {"HSE06": 11.14, "DD-r²SCAN": 11.02, "r²SCAN": 11.12}, "bulk_modulus_GPa": {"HSE06": 222, "DD-r²SCAN": 235, "r²SCAN": 223}, "elastic_constants_in_HSE06_GPa": {"C11": 384, "C12": 146, "C13": 108, "C22": 425, "C23": 134, "C33": 416, "C44": 100, "C55": 93, "C66": 137}, "band_gap_eV": {"HSE06": 6.09, "DD-r²SCAN": 6.9, "r²SCAN": 4.94}, "gap_under_pressure_meV_per_GPa": {"HSE06": 8.8, "DD-r²SCAN": 11.3, "r²SCAN": 11.1}, "dipole_to_add_per_unit_charge_for_the_conduction_band_in_HSE06_eV": [-0.1, 2.9, 3.4, 0.0, 0.0, 0.0]}, "states": [{"charge": 4, "net_spin_μB": 0, "structure_in_HSE06": {"point_group_within_0.1_Å": "1", "in_words": "One O lies between the sites, with 3 Hf at 2.15 to 2.22 Å and 1 O at 2.59 Å. A site of O, which in the perfect crystal has 3 neighbours at a mean 2.10 Å, is empty, with 3 Hf at 2.16 to 2.21 Å from its middle. A site of O, which in the perfect crystal has 3 neighbours at a mean 2.10 Å, is empty, with 3 Hf at 2.19 to 2.37 Å from its middle. A site of O, which in the perfect crystal has 3 neighbours at a mean 2.10 Å, is empty, with 1 Hf at 2.08 Å and 2 Hf at 2.28 to 2.34 Å from its middle. The host's other largest moves are O by 0.46 Å, O by 0.36 Å, O by 0.34 Å and O by 0.33 Å.", "nearest_atoms_Å": ["O 0.20 0.10 -0.02", "Hf -0.78 -1.58 -0.94", "Hf 1.87 1.25 -0.91", "Hf -0.48 1.40 1.58", "Hf 2.11 -1.61 1.67", "O -2.07 -2.53 0.35", "Hf -0.62 1.30 -3.65", "O -2.28 -0.37 -1.67", "Hf -3.34 -1.55 1.71", "O 3.54 -0.34 0.77", "O 0.17 0.05 2.98", "O 0.64 2.63 0.34"]}, "Bader_charges_and_volumes_in_HSE06": "O -1.44 e and 15.6 Å³; the perfect host's Hf +2.78 e and 9.7 Å³; the perfect host's O -1.39 e and 11.9 Å³", "elastic_dipole_eV": {"HSE06": [-1.1, -0.7, 3.0, -5.6, 0.6, 2.1], "DD-r²SCAN": [-2.3, -1.1, 2.9, -5.6, 0.7, 2.2], "r²SCAN": [-1.1, -0.3, 3.0, -5.5, 0.5, 1.8]}, "relaxation_volume_Å3": {"HSE06": 0.3, "DD-r²SCAN": 0.0, "r²SCAN": 0.4}, "relaxation_volume_with_the_Fermi_level_at_the_conduction_band_Å3": {"HSE06": 5.9, "DD-r²SCAN": 7.2, "r²SCAN": 7.5}, "slopes_of_the_formation_energy": {"meV_per_%_of_biaxial_strain": {"(0 0 1)": {"HSE06": 36, "DD-r²SCAN": 51, "r²SCAN": 31}}, "meV_per_%_of_strain_under_uniaxial_stress": {"[1 0 0]": {"HSE06": 14, "DD-r²SCAN": 24, "r²SCAN": 15}}}}, {"charge": 2, "net_spin_μB": 0, "structure_in_HSE06": {"point_group_within_0.1_Å": "1", "in_words": "A site of O, which in the perfect crystal has 4 neighbours at a mean 2.18 Å, is empty, with 4 Hf at 2.20 to 2.31 Å from its middle. A site of O, which in the perfect crystal has 3 neighbours at a mean 2.10 Å, is empty, with 3 Hf at 2.23 to 2.29 Å from its middle.", "nearest_atoms_Å": ["Hf -1.80 -2.22 -1.57", "Hf 1.30 3.04 1.08", "Hf -1.55 0.18 1.06", "Hf 0.93 0.17 -1.65", "Hf 1.26 -2.17 1.03"]}, "elastic_dipole_eV": {"HSE06": [0.3, -1.0, -1.6, 1.5, 0.1, 1.9], "DD-r²SCAN": [0.5, -1.0, -2.7, 0.5, 0.7, 1.0], "r²SCAN": [0.4, -0.8, -2.8, 0.7, 0.5, 0.9]}, "relaxation_volume_Å3": {"HSE06": -0.5, "DD-r²SCAN": -0.7, "r²SCAN": -0.8}, "relaxation_volume_with_the_Fermi_level_at_the_conduction_band_Å3": {"HSE06": 2.3, "DD-r²SCAN": 2.9, "r²SCAN": 2.8}, "slopes_of_the_formation_energy": {"meV_per_%_of_biaxial_strain": {"(0 0 1)": {"HSE06": -1, "DD-r²SCAN": -11, "r²SCAN": -13}}, "meV_per_%_of_strain_under_uniaxial_stress": {"[1 0 0]": {"HSE06": -8, "DD-r²SCAN": -13, "r²SCAN": -12}}}}, {"charge": 1, "net_spin_μB": 1, "structure_in_HSE06": {"point_group_within_0.04_Å": "1", "in_words": "A site of O, which in the perfect crystal has 4 neighbours at a mean 2.18 Å, is empty, with 4 Hf at 2.13 to 2.27 Å from its middle. A site of O, which in the perfect crystal has 3 neighbours at a mean 2.10 Å, is empty, with 3 Hf at 2.13 to 2.22 Å from its middle. The largest moments, in μB, are 0.22 on Hf, 0.18 on Hf, 0.17 on Hf and 0.10 on Hf.", "nearest_atoms_Å": ["Hf 1.26 -2.96 1.02", "Hf -1.75 2.17 -1.55", "Hf -1.48 -0.17 1.00", "Hf 0.89 -0.18 -1.59", "Hf 1.24 2.15 1.00"]}, "elastic_dipole_eV": {"HSE06": [-2.8, -3.4, -4.9, -0.5, -0.3, -0.6], "DD-r²SCAN": [-2.9, -3.5, -5.1, -0.4, -0.2, -0.5], "r²SCAN": [-3.0, -3.3, -5.2, -0.5, -0.3, -0.5]}, "relaxation_volume_Å3": {"HSE06": -2.7, "DD-r²SCAN": -2.6, "r²SCAN": -2.8}, "relaxation_volume_with_the_Fermi_level_at_the_conduction_band_Å3": {"HSE06": -1.3, "DD-r²SCAN": -0.8, "r²SCAN": -1.0}, "slopes_of_the_formation_energy": {"meV_per_%_of_biaxial_strain": {"(0 0 1)": {"HSE06": 33, "DD-r²SCAN": 34, "r²SCAN": 32}}, "meV_per_%_of_strain_under_uniaxial_stress": {"[1 0 0]": {"HSE06": 10, "DD-r²SCAN": 10, "r²SCAN": 11}}}}, {"charge": 0, "net_spin_μB": 0, "structure_in_HSE06": {"point_group_within_0.1_Å": "1", "in_words": "A site of O, which in the perfect crystal has 4 neighbours at a mean 2.18 Å, is empty, with 4 Hf at 2.08 to 2.22 Å from its middle. A site of O, which in the perfect crystal has 4 neighbours at a mean 2.18 Å, is empty, with 4 Hf at 2.08 to 2.30 Å from its middle.", "nearest_atoms_Å": ["Hf -0.07 -1.14 -1.24", "Hf -2.67 1.16 -1.25", "Hf -2.37 -1.15 1.22", "Hf 0.25 1.18 1.22", "Hf 2.52 1.18 -1.25", "Hf 2.91 -1.20 1.29"]}, "elastic_dipole_eV": {"HSE06": [-3.6, -4.2, -9.2, -0.2, 1.2, -0.4], "DD-r²SCAN": [-3.6, -4.2, -9.6, -0.2, 1.2, -0.5], "r²SCAN": [-3.7, -4.3, -9.9, -0.2, 1.1, -0.5]}, "relaxation_volume_Å3": {"HSE06": -4.1, "DD-r²SCAN": -4.0, "r²SCAN": -4.3}, "slopes_of_the_formation_energy": {"meV_per_%_of_biaxial_strain": {"(0 0 1)": {"HSE06": 24, "DD-r²SCAN": 20, "r²SCAN": 21}}, "meV_per_%_of_strain_under_uniaxial_stress": {"[1 0 0]": {"HSE06": 8, "DD-r²SCAN": 6, "r²SCAN": 7}}}}, {"charge": -2, "net_spin_μB": 0, "structure_in_HSE06": {"point_group_within_0.1_Å": "1", "in_words": "A site of O, which in the perfect crystal has 3 neighbours at a mean 2.10 Å, is empty, with 1 Hf at 1.63 Å, 1 Hf at 1.91 Å and 1 Hf at 2.15 Å from its middle. A site of O, which in the perfect crystal has 4 neighbours at a mean 2.18 Å, is empty, with 1 Hf at 1.91 Å and 3 Hf at 2.12 to 2.23 Å from its middle. The host's other largest moves are Hf by 0.56 Å and O by 0.35 Å.", "nearest_atoms_Å": ["Hf 0.89 -1.93 -1.16", "Hf -1.55 0.36 -1.40", "Hf 1.12 0.26 0.99", "Hf -1.43 2.70 0.94", "Hf -1.39 -2.32 1.07", "Hf 0.85 2.66 -1.48", "O 2.73 -0.82 0.08"]}, "elastic_dipole_eV": {"HSE06": [-7.7, 3.7, 3.3, -0.1, -5.1, -2.4], "DD-r²SCAN": [-7.3, 4.1, 3.8, -0.6, -5.4, -2.5], "r²SCAN": [-7.2, 3.7, 3.4, -0.5, -5.2, -2.6]}, "relaxation_volume_Å3": {"HSE06": -0.5, "DD-r²SCAN": 0.0, "r²SCAN": -0.2}, "relaxation_volume_with_the_Fermi_level_at_the_conduction_band_Å3": {"HSE06": -3.3, "DD-r²SCAN": -3.6, "r²SCAN": -3.8}, "slopes_of_the_formation_energy": {"meV_per_%_of_biaxial_strain": {"(0 0 1)": {"HSE06": 59, "DD-r²SCAN": 54, "r²SCAN": 55}}, "meV_per_%_of_strain_under_uniaxial_stress": {"[1 0 0]": {"HSE06": 93, "DD-r²SCAN": 92, "r²SCAN": 89}}}}, {"charge": -4, "net_spin_μB": 0, "structure_in_HSE06": {"point_group_within_0.1_Å": "1", "in_words": "A site of O, which in the perfect crystal has 3 neighbours at a mean 2.10 Å, is empty, with 3 Hf at 1.80 to 2.02 Å from its middle. A site of O, which in the perfect crystal has 3 neighbours at a mean 2.10 Å, is empty, with 1 Hf at 1.66 Å, 1 Hf at 1.89 Å and 1 Hf at 2.10 Å from its middle. The host's other largest moves are Hf by 0.55 Å and O by 0.47 Å.", "nearest_atoms_Å": ["Hf 0.74 -0.95 -1.44", "Hf -1.98 -1.15 0.71", "Hf 0.41 1.15 0.68", "Hf -1.62 1.23 -1.69", "Hf 3.03 -1.31 0.74", "O -0.26 0.09 -2.90"]}, "elastic_dipole_eV": {"HSE06": [-4.9, 15.1, 14.9, 0.6, 4.0, -0.1], "DD-r²SCAN": [-4.5, 16.1, 16.0, 0.4, 4.1, 0.0], "r²SCAN": [-4.2, 14.8, 15.4, 0.6, 4.0, -0.1]}, "relaxation_volume_Å3": {"HSE06": 5.5, "DD-r²SCAN": 6.0, "r²SCAN": 5.9}, "relaxation_volume_with_the_Fermi_level_at_the_conduction_band_Å3": {"HSE06": -0.1, "DD-r²SCAN": -1.2, "r²SCAN": -1.2}, "slopes_of_the_formation_energy": {"meV_per_%_of_biaxial_strain": {"(0 0 1)": {"HSE06": -15, "DD-r²SCAN": -19, "r²SCAN": -14}}, "meV_per_%_of_strain_under_uniaxial_stress": {"[1 0 0]": {"HSE06": 117, "DD-r²SCAN": 122, "r²SCAN": 113}}}}], "levels": [{"transition": "(+4/+2)", "notes": ["These charges' lowest forms are different centres, on unlike sites, along unlike axes or with their parts exchanged. So this level and its shifts hold only if the defect can move from one to the other."], "above_the_valence_band_eV": {"HSE06": 3.69, "DD-r²SCAN": 4.09, "r²SCAN": 2.9}, "growth_of_its_distance_from_the_valence_band_meV_per_GPa": {"HSE06": -3, "DD-r²SCAN": -2, "r²SCAN": -4}, "growth_of_its_distance_from_the_conduction_band_meV_per_GPa": {"HSE06": 11, "DD-r²SCAN": 13, "r²SCAN": 15}}, {"transition": "(+2/+1)", "above_the_valence_band_eV": {"HSE06": 3.74, "DD-r²SCAN": 4.13, "r²SCAN": 2.94}, "growth_of_its_distance_from_the_valence_band_meV_per_GPa": {"HSE06": -13, "DD-r²SCAN": -12, "r²SCAN": -12}, "growth_of_its_distance_from_the_conduction_band_meV_per_GPa": {"HSE06": 22, "DD-r²SCAN": 23, "r²SCAN": 24}}, {"transition": "(+1/0)", "notes": ["These charges' lowest forms are different centres, on unlike sites, along unlike axes or with their parts exchanged. So this level and its shifts hold only if the defect can move from one to the other."], "above_the_valence_band_eV": {"HSE06": 3.93, "DD-r²SCAN": 4.41, "r²SCAN": 3.16}, "growth_of_its_distance_from_the_valence_band_meV_per_GPa": {"HSE06": -9, "DD-r²SCAN": -9, "r²SCAN": -10}, "growth_of_its_distance_from_the_conduction_band_meV_per_GPa": {"HSE06": 18, "DD-r²SCAN": 20, "r²SCAN": 21}}, {"transition": "(0/-2)", "notes": ["These charges' lowest forms are different centres, on unlike sites, along unlike axes or with their parts exchanged. So this level and its shifts hold only if the defect can move from one to the other."], "above_the_valence_band_eV": {"HSE06": 5.18, "DD-r²SCAN": 5.66, "r²SCAN": 4.36}, "growth_of_its_distance_from_the_valence_band_meV_per_GPa": {"HSE06": 11, "DD-r²SCAN": 13, "r²SCAN": 13}, "growth_of_its_distance_from_the_conduction_band_meV_per_GPa": {"HSE06": -3, "DD-r²SCAN": -1, "r²SCAN": -2}}, {"transition": "(-2/-4)", "notes": ["These charges' lowest forms are different centres, on unlike sites, along unlike axes or with their parts exchanged. So this level and its shifts hold only if the defect can move from one to the other."], "above_the_valence_band_eV": {"HSE06": 5.4, "DD-r²SCAN": 5.91, "r²SCAN": 4.58}, "growth_of_its_distance_from_the_valence_band_meV_per_GPa": {"HSE06": 19, "DD-r²SCAN": 19, "r²SCAN": 19}, "growth_of_its_distance_from_the_conduction_band_meV_per_GPa": {"HSE06": -10, "DD-r²SCAN": -7, "r²SCAN": -8}}], "agreement_of_the_methods": "Each of the defect's volumes and slopes has 3 methods. Of the 29 that aren't close to zero, they agree on every sign, and their range is a median 14% of the largest size. They differ on the order of the charges' volumes.", "series_in_HSE06": {"hydrostatic_pressure": {"volume_change_%": [-1.5, 0.0, 1.5], "pressure_GPa": [3.48, 0.0, -3.15], "band_gap_eV": [6.121, 6.085, 6.062], "charge_+4": {"change_in_formation_energy_meV": [-10, 0, -17], "the_same_at_the_conduction_band_meV": [133, 0, -111], "mean_distance_from_an_empty_site_of_O_to_its_neighbours_less_any_that_has_left_its_site_Å": [2.211, 2.226, 2.241]}, "charge_+2": {"change_in_formation_energy_meV": [-22, 0, 2], "the_same_at_the_conduction_band_meV": [49, 0, -44], "mean_distance_from_an_empty_site_of_O_to_its_neighbours_Å": [2.242, 2.261, 2.281]}, "charge_+1": {"change_in_formation_energy_meV": [-64, 0, 45], "the_same_at_the_conduction_band_meV": [-29, 0, 22], "mean_distance_from_an_empty_site_of_O_to_its_neighbours_Å": [2.175, 2.193, 2.21]}, "charge_0": {"change_in_formation_energy_meV": [-94, 0, 78], "mean_distance_from_an_empty_site_of_O_to_its_neighbours_Å": [2.146, 2.163, 2.18]}, "charge_-2": {"change_in_formation_energy_meV": [-13, 0, 11], "mean_distance_from_an_empty_site_of_O_to_its_neighbours_Å": [1.989, 2.0, 2.012]}, "charge_-4": {"change_in_formation_energy_meV": [111, 0, -105], "mean_distance_from_an_empty_site_of_O_to_its_neighbours_Å": [1.891, 1.897, 1.903]}, "(+4/+2)_between_different_centres_above_the_valence_band_eV": [3.686, 3.692, 3.702], "(+2/+1)_above_the_valence_band_eV": [3.695, 3.738, 3.781], "(+1/0)_between_different_centres_above_the_valence_band_eV": [3.904, 3.934, 3.967], "(0/-2)_between_different_centres_above_the_valence_band_eV": [5.217, 5.176, 5.143], "(-2/-4)_between_different_centres_above_the_valence_band_eV": [5.462, 5.401, 5.342]}, "biaxial_strain_on_(0 0 1)": {"strain_%": [-2.0, -1.0, 0.0, 1.0, 2.0], "stress_GPa": [-10.51, -5.04, 0.0, 4.52, 8.34], "volume_change_per_unit_strain": 1.42, "band_gap_eV": [6.093, 6.098, 6.085, 6.081, 6.102], "rise_of_the_valence_top_beyond_its_mean_slope_meV": [17, -2, 0, -3, -18], "charge_+4": {"change_in_formation_energy_meV": [-49, -57, 0, 20, -15], "the_same_at_the_conduction_band_meV": [-19, -7, 0, 2, 52], "mean_distance_from_an_empty_site_of_O_to_its_neighbours_less_any_that_has_left_its_site_Å": [2.194, 2.21, 2.226, 2.242, 2.257]}, "charge_+2": {"change_in_formation_energy_meV": [-15, -15, 0, -16, -87], "the_same_at_the_conduction_band_meV": [0, 10, 0, -24, -54], "mean_distance_from_an_empty_site_of_O_to_its_neighbours_Å": [2.226, 2.244, 2.261, 2.279, 2.292]}, "charge_+1": {"change_in_formation_energy_meV": [-104, -49, 0, 19, 10], "the_same_at_the_conduction_band_meV": [-97, -36, 0, 15, 27], "mean_distance_from_an_empty_site_of_O_to_its_neighbours_Å": [2.162, 2.177, 2.193, 2.209, 2.224]}, "charge_0": {"change_in_formation_energy_meV": [-108, -38, 0, 12, 6], "mean_distance_from_an_empty_site_of_O_to_its_neighbours_Å": [2.13, 2.147, 2.163, 2.179, 2.195]}, "charge_-2": {"change_in_formation_energy_meV": [-251, -81, 0, 46, 75], "mean_distance_from_an_empty_site_of_O_to_its_neighbours_Å": [1.975, 1.988, 2.0, 2.014, 2.026]}, "charge_-4": {"change_in_formation_energy_meV": [-180, -15, 0, -28, -76], "mean_distance_from_an_empty_site_of_O_to_its_neighbours_Å": [1.898, 1.893, 1.897, 1.902, 1.906]}, "(+4/+2)_between_different_centres_above_the_valence_band_eV": [3.709, 3.713, 3.692, 3.674, 3.656], "(+2/+1)_above_the_valence_band_eV": [3.648, 3.704, 3.738, 3.772, 3.835], "notes": ["At -2% and -1%, the two levels of the charge +2 are in reverse order, so these forms give it no stable range there, though another of its centres might."], "(+1/0)_between_different_centres_above_the_valence_band_eV": [3.93, 3.944, 3.934, 3.927, 3.93], "(0/-2)_between_different_centres_above_the_valence_band_eV": [5.105, 5.155, 5.176, 5.193, 5.211], "(-2/-4)_between_different_centres_above_the_valence_band_eV": [5.436, 5.433, 5.401, 5.363, 5.325]}, "uniaxial_stress_along_[1 0 0]": {"strain_%": [-1.0, 0.0, 1.0], "stress_GPa": [-3.36, 0.0, 3.11], "volume_change_per_unit_strain": 0.54, "band_gap_eV": [6.071, 6.085, 6.102], "charge_+4": {"change_in_formation_energy_meV": [-28, 0, 11], "the_same_at_the_conduction_band_meV": [-86, 0, 77], "mean_distance_from_an_empty_site_of_O_to_its_neighbours_less_any_that_has_left_its_site_Å": [2.219, 2.226, 2.233]}, "charge_+2": {"change_in_formation_energy_meV": [1, 0, -14], "the_same_at_the_conduction_band_meV": [-28, 0, 20], "mean_distance_from_an_empty_site_of_O_to_its_neighbours_Å": [2.253, 2.261, 2.269]}, "charge_+1": {"change_in_formation_energy_meV": [-15, 0, 5], "the_same_at_the_conduction_band_meV": [-30, 0, 22], "mean_distance_from_an_empty_site_of_O_to_its_neighbours_Å": [2.187, 2.193, 2.199]}, "charge_0": {"change_in_formation_energy_meV": [-13, 0, 4], "mean_distance_from_an_empty_site_of_O_to_its_neighbours_Å": [2.157, 2.163, 2.171]}, "charge_-2": {"change_in_formation_energy_meV": [-103, 0, 85], "mean_distance_from_an_empty_site_of_O_to_its_neighbours_Å": [1.994, 2.0, 2.008]}, "charge_-4": {"change_in_formation_energy_meV": [-132, 0, 109], "mean_distance_from_an_empty_site_of_O_to_its_neighbours_Å": [1.895, 1.897, 1.899]}, "(+4/+2)_between_different_centres_above_the_valence_band_eV": [3.707, 3.692, 3.68], "(+2/+1)_above_the_valence_band_eV": [3.721, 3.738, 3.756], "(+1/0)_between_different_centres_above_the_valence_band_eV": [3.936, 3.934, 3.933], "(0/-2)_between_different_centres_above_the_valence_band_eV": [5.131, 5.176, 5.217], "(-2/-4)_between_different_centres_above_the_valence_band_eV": [5.386, 5.401, 5.413]}}, "run_times": ["HSE06 relaxation and search for lower states of the perfect supercell, in the DFT code (144 atoms): 43 s on one H200.", "HSE06 relaxation and search for lower states, in the DFT code, 4 runs (142 atoms): 38 to 108 s each on one H200.", "HSE06 relaxations and searches for lower states under strain of the perfect supercell, in the DFT code, 3 runs (144 atoms): 71 to 142 s each on one H200.", "HSE06 relaxations and searches for lower states under strain, in the DFT code, 5 runs (142 atoms): 247 to 836 s each on one H200.", "HSE06 relaxation and search for lower states, in the DFT code, 3 runs (142 atoms): 46 to 50 s each on one H100.", "HSE06 relaxations and searches for lower states under strain, in the DFT code (142 atoms): 336 s on one H100.", "DD-r²SCAN relaxation and search for lower states of the perfect supercell, in the DFT code (144 atoms): 57 s on one H100.", "DD-r²SCAN relaxation and search for lower states, in the DFT code, 5 runs (142 atoms): 50 to 151 s each on one H200.", "DD-r²SCAN relaxation and search for lower states, in the DFT code (142 atoms): 63 s on one H100.", "r²SCAN relaxation and search for lower states of the perfect supercell, in the DFT code (144 atoms): 171 s on 16 vCPUs (AMD EPYC).", "r²SCAN relaxation and search for lower states, in the DFT code, 6 runs (142 atoms): 123 to 881 s each on 16 vCPUs (AMD EPYC)."]}